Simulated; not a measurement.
{"series": "Thermal ALD on NiSi₂(111) from NiCp(NO)", "what_changes": "the co-reactant", "about": "These values are gathered from the members' own records, and the series may have further members that aren't given here. A pair of members is compared in the methods that have both. The methods disagree on it if two put it in opposite orders, each by more than any stated margin, and it's otherwise too close to tell if one is within that margin. Signs are counted likewise. A percentage is null where the mean size is within the margin. Agreement between methods doesn't show that they're right.", "quantities": [{"quantity": "the width of the film's window of self-limited growth up to 400 °C, in K (25 for each temperature in it)", "methods_and_checks": ["Our own mean-field simulations of thermal ALD on one face of the film, every 25 °C from 50 to 650 °C, with rate constants from plane-wave DFT: rev-vdW-DF2's structures and vibrations, and each functional's single points. Doses are 10 Pa of the precursor for 2 s and 100 Pa of each co-reactant for 10 s. optB88-vdW is close kin to rev-vdW-DF2, and RPBE has no dispersion, which can give a molecule a false barrier to landing. The model has only the film's own surface and buries free carbon only where a quantity says so, so it can miss the decomposition that ends a real window. It assumes that by-products never return, so that an uphill cycle can run, that a dose of Si or B limits itself, and that just one layer of a compound film can react in a cycle, and mixes freely. It also assumes that H and a co-reactant's own species don't crowd the precursor's, though in DFT's layers they do. Many windows rest on that, so a note gives rev-vdW-DF2's value with shared crowding where it differs. Each cycle has its own list of steps, whose choice can change a carbon-bearing precursor's growth hundreds of times, and decide whether there is any. A full layer can jam, since a step's products need their whole size in it, which can give a false lack of growth. Growth can be very sensitive to those sizes: making one residue 7% smaller cut one cycle's a hundredfold, and giving fragments that differ only in H their own sizes, in place of one, moved some onsets by over 200 K, in several functionals alike. Growth counts as the film's where it's near its composition, the precursor doesn't go on depositing with its residues, and no one foreign solid stays favoured, with over one atom a nm² of its foreign elements on the face, through all the doses (in unlimited growth, the precursor's) of the last cycle, or of most of the last ones where they swing. One usually is after some dose, so a real film may be impure. Growth doesn't count as self-limited where a longer dose of the precursor, or of a co-reactant with Al or Zn, was found to raise the deposit steeply, to several layers. All four functionals put every checked deposition from a halide, a carbonyl or RuO4 too far uphill, by about half of its enthalpy's mean size, so a lack of growth, or etching, may be false even where they agree. This model missed our pass mark against published processes (70% of each outcome right, and temperatures within 50 K, better than guessing their median and 75% in order). So did an earlier version, whose cases guided its changes. It ran at its own doses, on flat faces, and is fitted to no case, but wasn't built blind to any. Growth counted, self-limited or not, at any temperature that the paper tried, unless one foreign solid stayed favoured. The figures are rev-vdW-DF2's. Its new cases are too few for a pass. Of 6 processes that grew the metal, it grew it in 3, but all of those are just old cases with one more dose. In 6 that grew an oxide or a nitride, it grew no metal, but nothing else either. For 7 precursors, its temperatures of decomposition were a mean 219 K from the published ones (42% of the absolute temperature; +162 K with its sign), or 120 K (23%; +40 K) if their carbon can become graphite, against 85 K for guessing their median. Many of the published ones are only upper bounds, and one is disputed. On the old cases, which are no test of the changes, it grew the metal in 19 of the 24 that did (RPBE in 4, and rev-vdW-DF2 in 2 if every adsorbate crowds every other), and wrongly in 3 of the 11 that didn't. It was off by 78 K (16%; +58 K) in 18 lowest reported temperatures of growth, against 47 K for guessing, and by 267 K (50%; +255 K) in 8 of decomposition, or 126 K (24%; +37 K) with graphite, against 86 K. Temperatures outside 50 to 650 °C count as those ends, and without graphite 9 of the 15 precursors didn't decompose below 650 °C. Most of the processes that grew the metal burn the ligands of Ru, Rh or Ir, and none confirms the model's growth from a chloride, or of a silicide or an aluminide. The model also missed our pass mark on published processes for Co, Cu, Ni, Pt, W and four nitrides, with no silicide or aluminide among them. They were listed beforehand, but the model was then changed after runs on closely related cycles, and a few weren't calculated. In rev-vdW-DF2 it grew the metal in 13 of 15 that did (7 if every adsorbate crowds every other, and 4 in RPBE), though two of those were only a Cu precursor's own decomposition. The count stayed at 13 until more of nitrogen's steps were added, which made it 14, but that came after these results had been seen, so the gain is no test. It grew the metal in just 2 of 12 more that had been set aside as poorer tests. It grew a conducting nitride in 2 of 10 that did, and only from 450 °C. Of 28 that gave an oxide, another nitride or nothing, it wrongly grew the conductor in 11 (4 with that crowding), and nothing in 14. With O₂ or O₃ as the only co-reactant, all 12 processes of Co, Cu, Ni and W really gave oxides, but it gave the metal in 7. It was off by a mean 122 K (23% of the absolute temperature; +89 K with its sign) in 11 lowest reported temperatures of growth, most of all on the nitrides, against 79 K for guessing their median. In 11 temperatures of decomposition, many only bounds and none on Cu or Ni, it was off by 264 K (51%; +264 K), or 135 K (26%; +84 K) with graphite, against 66 K. Those figures count as 650 °C the 2 that didn't grow below that, and the 7 that didn't decompose (1 with graphite)."], "members": [{"member": "Si2Cl6 and then H2", "note": "Any metal from the precursor by itself grows at this compound face's rates, though it would soon cover the face, so such growth may be false. The precursor's carbon has no sink in the model's main runs, so any that stays shuts the face, and limits the growth by assumption. A lack of deposition by the precursor alone, or a window's upper end, is therefore no sign that it's stable. In the other limit, if its carbon can also become graphite with no barrier, which may be too easy, the precursor alone still stops up to 650 °C in rev-vdW-DF2. Other residues, or fragments that don't reach bare C, can still shut the face, so that is no sign of stability either. Near or below the simulated amounts of N* and O*, DFT's layers rebuild the face or react, so their saturation is unsure, and a real face may go on reacting.", "rev-vdW-DF2": 0.0, "r²SCAN+rVV10": 0.0, "optB88-vdW": 0.0, "RPBE": 0.0}, {"member": "Si2H6", "note": "Any metal from the precursor by itself grows at this compound face's rates, though it would soon cover the face, so such growth may be false. The precursor's carbon has no sink in the model's main runs, so any that stays shuts the face, and limits the growth by assumption. A lack of deposition by the precursor alone, or a window's upper end, is therefore no sign that it's stable. In the other limit, if its carbon can also become graphite with no barrier, which may be too easy, the precursor alone still stops up to 650 °C in rev-vdW-DF2. Other residues, or fragments that don't reach bare C, can still shut the face, so that is no sign of stability either. At 300 °C in r²SCAN+rVV10 the cycles don't settle, but swing, and their mean is given. Such swings need the model's uniform layer, and may not be real. Near or below the simulated amounts of N* and O*, DFT's layers rebuild the face or react, so their saturation is unsure, and a real face may go on reacting.", "rev-vdW-DF2": 0.0, "r²SCAN+rVV10": 0.0, "optB88-vdW": 0.0, "RPBE": 0.0}, {"member": "Si3H8", "note": "Any metal from the precursor by itself grows at this compound face's rates, though it would soon cover the face, so such growth may be false. The precursor's carbon has no sink in the model's main runs, so any that stays shuts the face, and limits the growth by assumption. A lack of deposition by the precursor alone, or a window's upper end, is therefore no sign that it's stable. In the other limit, if its carbon can also become graphite with no barrier, which may be too easy, the precursor alone still stops up to 650 °C in rev-vdW-DF2. Other residues, or fragments that don't reach bare C, can still shut the face, so that is no sign of stability either. At 325 °C in optB88-vdW the cycles don't settle, but swing, and their mean is given. Such swings need the model's uniform layer, and may not be real. Near or below the simulated amounts of N* and O*, DFT's layers rebuild the face or react, so their saturation is unsure, and a real face may go on reacting.", "rev-vdW-DF2": 0.0, "r²SCAN+rVV10": 0.0, "optB88-vdW": 0.0, "RPBE": 0.0}, {"member": "SiCl4 and then H2", "note": "Any metal from the precursor by itself grows at this compound face's rates, though it would soon cover the face, so such growth may be false. The precursor's carbon has no sink in the model's main runs, so any that stays shuts the face, and limits the growth by assumption. A lack of deposition by the precursor alone, or a window's upper end, is therefore no sign that it's stable. In the other limit, if its carbon can also become graphite with no barrier, which may be too easy, the precursor alone still stops up to 650 °C in rev-vdW-DF2. Other residues, or fragments that don't reach bare C, can still shut the face, so that is no sign of stability either. Near or below the simulated amounts of N* and O*, DFT's layers rebuild the face or react, so their saturation is unsure, and a real face may go on reacting.", "rev-vdW-DF2": 0.0, "r²SCAN+rVV10": 0.0, "optB88-vdW": 0.0, "RPBE": 0.0}, {"member": "SiH2Cl2", "note": "Any metal from the precursor by itself grows at this compound face's rates, though it would soon cover the face, so such growth may be false. The precursor's carbon has no sink in the model's main runs, so any that stays shuts the face, and limits the growth by assumption. A lack of deposition by the precursor alone, or a window's upper end, is therefore no sign that it's stable. In the other limit, if its carbon can also become graphite with no barrier, which may be too easy, the precursor alone still stops up to 650 °C in rev-vdW-DF2. Other residues, or fragments that don't reach bare C, can still shut the face, so that is no sign of stability either. Near or below the simulated amounts of Cl*, N* and O*, DFT's layers rebuild the face or react, so their saturation is unsure, and a real face may go on reacting.", "rev-vdW-DF2": 0.0, "r²SCAN+rVV10": 0.0, "optB88-vdW": 0.0, "RPBE": 0.0}, {"member": "SiH2I2", "note": "Any metal from the precursor by itself grows at this compound face's rates, though it would soon cover the face, so such growth may be false. The precursor's carbon has no sink in the model's main runs, so any that stays shuts the face, and limits the growth by assumption. A lack of deposition by the precursor alone, or a window's upper end, is therefore no sign that it's stable. In the other limit, if its carbon can also become graphite with no barrier, which may be too easy, the precursor alone still stops up to 650 °C in rev-vdW-DF2. Other residues, or fragments that don't reach bare C, can still shut the face, so that is no sign of stability either. At 325 °C in optB88-vdW the cycles don't settle, but swing, and their mean is given. Such swings need the model's uniform layer, and may not be real. Near or below the simulated amounts of N* and O*, DFT's layers rebuild the face or react, so their saturation is unsure, and a real face may go on reacting.", "rev-vdW-DF2": 0.0, "r²SCAN+rVV10": 0.0, "optB88-vdW": 0.0, "RPBE": 0.0}, {"member": "SiH3CH3", "note": "Any metal from the precursor by itself grows at this compound face's rates, though it would soon cover the face, so such growth may be false. The precursor's carbon has no sink in the model's main runs, so any that stays shuts the face, and limits the growth by assumption. A lack of deposition by the precursor alone, or a window's upper end, is therefore no sign that it's stable. In the other limit, if its carbon can also become graphite with no barrier, which may be too easy, the precursor alone still stops up to 650 °C in rev-vdW-DF2. Other residues, or fragments that don't reach bare C, can still shut the face, so that is no sign of stability either. Near or below the simulated amounts of N* and O*, DFT's layers rebuild the face or react, so their saturation is unsure, and a real face may go on reacting.", "rev-vdW-DF2": 0.0, "r²SCAN+rVV10": 0.0, "optB88-vdW": 0.0, "RPBE": 0.0}, {"member": "SiH3Cl", "note": "Any metal from the precursor by itself grows at this compound face's rates, though it would soon cover the face, so such growth may be false. The precursor's carbon has no sink in the model's main runs, so any that stays shuts the face, and limits the growth by assumption. A lack of deposition by the precursor alone, or a window's upper end, is therefore no sign that it's stable. In the other limit, if its carbon can also become graphite with no barrier, which may be too easy, the precursor alone still stops up to 650 °C in rev-vdW-DF2. Other residues, or fragments that don't reach bare C, can still shut the face, so that is no sign of stability either. Near or below the simulated amounts of N* and O*, DFT's layers rebuild the face or react, so their saturation is unsure, and a real face may go on reacting.", "rev-vdW-DF2": 0.0, "r²SCAN+rVV10": 0.0, "optB88-vdW": 0.0, "RPBE": 0.0}, {"member": "SiH3N(CH3)2", "note": "Any metal from the precursor by itself grows at this compound face's rates, though it would soon cover the face, so such growth may be false. The precursor's carbon has no sink in the model's main runs, so any that stays shuts the face, and limits the growth by assumption. A lack of deposition by the precursor alone, or a window's upper end, is therefore no sign that it's stable. In the other limit, if its carbon can also become graphite with no barrier, which may be too easy, the precursor alone still stops up to 650 °C in rev-vdW-DF2. Other residues, or fragments that don't reach bare C, can still shut the face, so that is no sign of stability either. Near or below the simulated amounts of N* and O*, DFT's layers rebuild the face or react, so their saturation is unsure, and a real face may go on reacting.", "rev-vdW-DF2": 0.0, "r²SCAN+rVV10": 0.0, "optB88-vdW": 0.0, "RPBE": 0.0}, {"member": "SiH4", "note": "Any metal from the precursor by itself grows at this compound face's rates, though it would soon cover the face, so such growth may be false. The precursor's carbon has no sink in the model's main runs, so any that stays shuts the face, and limits the growth by assumption. A lack of deposition by the precursor alone, or a window's upper end, is therefore no sign that it's stable. In the other limit, if its carbon can also become graphite with no barrier, which may be too easy, the precursor alone still stops up to 650 °C in rev-vdW-DF2. Other residues, or fragments that don't reach bare C, can still shut the face, so that is no sign of stability either. Near or below the simulated amounts of N* and O*, DFT's layers rebuild the face or react, so their saturation is unsure, and a real face may go on reacting.", "rev-vdW-DF2": 0.0, "r²SCAN+rVV10": 0.0, "optB88-vdW": 0.0, "RPBE": 0.0}, {"member": "SiH4 and then H2", "note": "Any metal from the precursor by itself grows at this compound face's rates, though it would soon cover the face, so such growth may be false. The precursor's carbon has no sink in the model's main runs, so any that stays shuts the face, and limits the growth by assumption. A lack of deposition by the precursor alone, or a window's upper end, is therefore no sign that it's stable. In the other limit, if its carbon can also become graphite with no barrier, which may be too easy, the precursor alone still stops up to 650 °C in rev-vdW-DF2. Other residues, or fragments that don't reach bare C, can still shut the face, so that is no sign of stability either. At 350 °C in r²SCAN+rVV10 the cycles don't settle, but swing, and their mean is given. Such swings need the model's uniform layer, and may not be real. Near or below the simulated amounts of N* and O*, DFT's layers rebuild the face or react, so their saturation is unsure, and a real face may go on reacting.", "rev-vdW-DF2": 0.0, "r²SCAN+rVV10": 0.0, "optB88-vdW": 0.0, "RPBE": 0.0}, {"member": "SiHCl3 and then H2", "note": "Any metal from the precursor by itself grows at this compound face's rates, though it would soon cover the face, so such growth may be false. The precursor's carbon has no sink in the model's main runs, so any that stays shuts the face, and limits the growth by assumption. A lack of deposition by the precursor alone, or a window's upper end, is therefore no sign that it's stable. In the other limit, if its carbon can also become graphite with no barrier, which may be too easy, the precursor alone still stops up to 650 °C in rev-vdW-DF2. Other residues, or fragments that don't reach bare C, can still shut the face, so that is no sign of stability either. Near or below the simulated amounts of Cl*, N* and O*, DFT's layers rebuild the face or react, so their saturation is unsure, and a real face may go on reacting.", "rev-vdW-DF2": 0.0, "r²SCAN+rVV10": 0.0, "optB88-vdW": 0.0, "RPBE": 0.0}], "agreement": {"margin": 25.0, "all methods but RPBE": {"on_each_member's_sign": {"agree": 0, "disagree": 0, "too_close_to_tell": 12}, "on_each_pair's_order": {"agree": 0, "disagree": 0, "too_close_to_tell": 66}}, "all methods": {"on_each_member's_sign": {"agree": 0, "disagree": 0, "too_close_to_tell": 12}, "on_each_pair's_order": {"agree": 0, "disagree": 0, "too_close_to_tell": 66}}, "r²SCAN+rVV10 against rev-vdW-DF2": {"on_each_member's_sign": {"agree": 0, "disagree": 0, "too_close_to_tell": 12}, "on_each_pair's_order": {"agree": 0, "disagree": 0, "too_close_to_tell": 66}, "mean_difference": 0.0, "mean_absolute_difference_as_percent_of_the_mean_size": null, "mean_absolute_difference_in_changes_between_members_as_percent_of_their_mean_size": null}, "optB88-vdW against rev-vdW-DF2": {"on_each_member's_sign": {"agree": 0, "disagree": 0, "too_close_to_tell": 12}, "on_each_pair's_order": {"agree": 0, "disagree": 0, "too_close_to_tell": 66}, "mean_difference": 0.0, "mean_absolute_difference_as_percent_of_the_mean_size": null, "mean_absolute_difference_in_changes_between_members_as_percent_of_their_mean_size": null}, "RPBE against rev-vdW-DF2": {"on_each_member's_sign": {"agree": 0, "disagree": 0, "too_close_to_tell": 12}, "on_each_pair's_order": {"agree": 0, "disagree": 0, "too_close_to_tell": 66}, "mean_difference": 0.0, "mean_absolute_difference_as_percent_of_the_mean_size": null, "mean_absolute_difference_in_changes_between_members_as_percent_of_their_mean_size": null}}}]}